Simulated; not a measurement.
{"formula": "Ca2Zn2I", "space_group": "P6_3/mmc", "property": "plasma frequency and Fermi velocity", "method": {"name": "r²SCAN+rVV10", "program": "The DFT code and BoltzTraP2 26.3.1", "known_error": "In our tests on 28 metals, its plasma frequencies missed the measured ones by 13% in the median and were mostly too high, most of all in the magnets Fe and FeSn, at 1.7 and 2.6 times the measured."}, "notes": ["BoltzTraP2 interpolated the bands from 192 irreducible k-points. The sums over the Fermi surface are at 300 K, without spin–orbit coupling. The plasma frequency is Drude's, unscreened. All electrons are taken to have one mean free path λ, which isn't calculated. Correlations that make electrons heavier are left out."], "values": {"plasma_frequency_eV": 3.62, "rms_fermi_velocity_1e5_m_per_s": 5.5, "resistivity_times_mean_free_path_1e-16_ohm_m2": 23.5, "lowest_plasma_frequency_eV": 0.72, "highest_plasma_frequency_eV": 4.41, "resistivity_times_mean_free_path_along_best_axis_1e-16_ohm_m2": 16.2, "resistivity_times_mean_free_path_along_worst_axis_1e-16_ohm_m2": 252}, "structure": {"cell": {"a": 4.287, "c": 17.064}, "sites": [["Ca", "4e", 0, 0, 0.1123], ["Zn", "4f", "1/3", "2/3", 0.5022], ["I", "2c", "1/3", "2/3", 0.25]], "relaxed_in": "r²SCAN+rVV10", "starting_structure": "a guess, made by putting other elements into another crystal's structure, and relaxing or resizing it with learned potentials"}, "ground_state": {"method": "r²SCAN+rVV10", "program": "dft", "energy_above_hull_meV_per_atom": 0, "magnetic_order": "none"}, "notes_on_the_results": {"notes": ["The plasma frequency is 4.41 eV in the ab plane and 0.72 along c, with a root mean square of 3.62. On their own k-mesh, these sums have 0.45 states per eV and atom at the Fermi level.", "The resistivity times λ is 16.2 × 10⁻¹⁶ Ω m² in the ab plane and 252 along c, with a harmonic mean of 23.5."]}, "run_times": {"this_property": ["r²SCAN+rVV10 single point with band energies, 5 runs (10 atoms, 243 k-points): from 6 s (bands at 32 k-points) to 11 s (bands at 320 k-points) on 16 vCPUs, summing to 42 s.", "BoltzTraP2, band interpolation and Boltzmann transport, 3 runs (10 atoms, 6 bands): from 5 s (81 irreducible k-points) to 6 s (32 irreducible k-points) on 4 vCPUs (Intel Xeon), summing to 16 s.", "Together these used 12 vCPU-minutes."]}}